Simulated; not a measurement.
{"step": "CHNH* → CH* + NH*", "face": "NiAl(110)", "method": "r²SCAN+rVV10 single points in two plane-wave PAW programs, our DFT code and VASP 6.6.1 (at 600 eV, mostly on its GW or hard potentials, with real-space projectors and from a rough start in RPBE), on a saddle and the minima on its two sides, as rev-vdW-DF2 made them from a learned potential's path. They share the slab of 64 atoms, the k-mesh and the smearing. Both values are without spin, so that they can be compared. rev-vdW-DF2 found no moment at the saddle, though r²SCAN may have a lower, magnetic state. The minima needn't be the lowest states of the reactants and products, and a star marks what is adsorbed. This tests the programs, and says nothing of the functional's own error.", "bonded": {"before": "C to 1 Al and 2 Ni; N to 1 Al and 1 Ni", "top": "C to 2 Al and 2 Ni; N to 2 Al and 1 Ni", "after": "C to 2 Al and 2 Ni; N to 2 Al and 1 Ni"}, "top_above_the_minimum_before_it_eV": {"our DFT code": 0.915, "VASP": 0.911, "difference": "0.004 eV, 0.4% of their mean size"}, "top_above_the_minimum_after_it_eV": {"our DFT code": 0.777, "VASP": 0.779, "difference": "0.002 eV, 0.3% of their mean size"}, "run_times": ["r²SCAN+rVV10 single point on a slab in our DFT code, with a search for lower electronic states, 3 runs (68 atoms): 114 to 167 s each on 16 vCPUs (AMD EPYC)."]}